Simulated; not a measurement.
{"material": "P6/mmm LaGa₂(0001) on R-3c Cr₂O₃(0001)", "family": "metals on semiconductors and insulators", "design": {"substrate": "Cr2O3", "film": "LaGa2", "fit": 1}, "method": "One abrupt interface between two stoichiometric slabs in vacuum, at 0 K, with the film strained to the substrate. Indices are on the axes of each space group's standard setting. Each crystal was relaxed beforehand in r²SCAN+rVV10 in VASP. The learned potential PET-MAD ranked its faces and endings, and with D3 chose the arrangement, and but for magnetic metals and some other magnets set the film's thinning and inner displacements and each slab's far face, which DFT holds as they are. r²SCAN+rVV10 in our DFT code (PAW, 480 eV, dipole correction) relaxed up to 6 Å on each side of the interface, and the same atoms of each slab alone, for up to three pairs of endings. The values are those of the pair with the highest work of separation less the cost of its two cuts, which is the potential's less what the bare slabs gain in DFT. Band edges are those of the unstrained bulk crystals in HSE06, plus any spin–orbit shift from r²SCAN in VASP, lined up by the atoms' potentials in each slab's middle, and followed to the interface along any field there.", "check_against_measurements": {"summary": "The barriers were compared with published measurements on 249 pairs, whatever face was measured and with a pair's two barriers related by its measured gap, and were 0.45 eV off for electrons and 0.53 for holes (root mean square), with the largest misses on wide gaps. Their differences between two substrates under one metal beat predicting none, though for electrons only narrowly without the gaps of over 5 eV, but those between two metals on one substrate didn't: they were 0.44 eV off against 0.38, though 70% of those measured at 0.2 eV or more had the right sign. The works were compared with those of 62 pairs, mostly from liquid drops on ceramics or glass and then raised by 28% (the median by which the solid metals' calculated surface energies exceed their liquids' measured surface tensions), and were 0.76 J/m² too high on average, most of all on nitrides, SiC and diamond, and their differences were worse than predicting none (1.04 against 0.54 J/m²). The dipole is unchecked. Where two metals' barriers were calculated to differ by 0.65 eV or more, the measured difference was typically a third of that, so a ranking of metals is the calculation's, and may not hold in real contacts. The 25 electron barriers that were calculated at 0.6 eV or less, with 1.5 eV or more for holes, were 0.5 eV too low on average. About a fifth of the library was added after this comparison: most of its magnets, ordered alloys and semimetals, every crystal of over 24 atoms, and those with Pr, Nd or a noble gas. Eleven electron barriers with those metals, seven of them Cr's, were then 0.77 eV off, or 0.43 without Cr on BN, which was 2.2 eV too low. Three more were stopped unfinished.", "properties": {"electron barrier": {"bar": "missed, with an error in a change of substrate of 0.63 eV, against a bar of 0.40 and 1.31 for predicting no change", "least_change_taken_as_resolved": "0.65 eV"}, "hole barrier": {"bar": "missed, with an error in a change of substrate of 0.80 eV, against a bar of 0.40 and 1.71 for predicting no change", "least_change_taken_as_resolved": "0.8 eV"}}, "failed": {"a barrier's change between two metals on one substrate": "an error of 0.44 eV, against a bar of 0.40 and 0.38 for predicting no change", "work of separation": "an error in a change of 1.04 J/m², against a bar of 0.45 and 0.54 for predicting no change"}}, "known_limit": "Against measurements of liquid metals on crystals with a gap, this method's works of separation did worse than predicting no change. They are those of ideal, clean faces, and can be many times the measured ones, above all on diamond, SiC and nitrides. Our DFT code often warns that a k-mesh, which is shifted off Γ, lacks the crystal's symmetry. For 107 bulk crystals with that warning, the HSE06 gaps were within 0.1 eV of VASP's. Its effect on the slabs is untested.", "warnings": ["HSE06 can miss a magnet's gap by over 1 eV. It makes those of iron(III)'s and chromium(III)'s oxides too wide, and those of manganese(II)'s compounds too narrow.", "Nothing tests how far the two crystals would react in time, or whether this interface could be grown. Other faces, endings or oxygen contents can give very different values."], "caution": "Some of these results are doubtful; see the notes after them.", "substrate": {"formula": "Cr2O3", "space_group": "R-3c", "lattice_lengths_A": [4.943, 4.943, 13.626], "face": "(0001)", "cells_in_the_ending": 1, "outer_planes_before_relaxing": "Cr, O₃ at 0.9 Å, Cr at 1.9 Å, Cr at 2.3 Å", "on_the_relaxed_bare_face": "each element's outermost atom lies at a depth of 0.0 Å for Cr and 0.4 Å for O", "space_group_note": "The group is that without the spins. The cell was relaxed in a magnetic order of lower symmetry.", "hse06_gap_eV": 4.54, "r2scan_rvv10_gap_without_spin_orbit_coupling_eV": 2.59, "spin_orbit_coupling_included": false, "bare_ionisation_energy_eV": 6.23, "bare_electron_affinity_eV": 1.69}, "film": {"formula": "LaGa2", "space_group": "P6/mmm", "lattice_lengths_A": [4.283, 4.283, 4.457], "face": "(0001)", "cells_in_the_ending": 1, "outer_planes_before_relaxing": "La, Ga₂ at 2.2 Å", "on_the_relaxed_bare_face": "each element's outermost atom lies at a depth of 0.0 Å for La and 2.0 Å for Ga", "note": "The lattice lengths are the unstrained crystal's, and the bare levels the strained film's.", "bare_work_function_eV": 3.45}, "fit": "4 cells of LaGa₂(0001) on 3 of Cr₂O₃(0001), with [2-1-10] along [10-10], in 63.5 Å² and 156 atoms; the film is strained by −0.1% and −0.1% in the plane and +0.1% along its normal", "values": {"electron_barrier_eV": 0.77, "hole_barrier_eV": 3.77, "work_of_separation_J_per_m2": 2.57, "shortest_distance_across_A": 2.4, "interface_dipole_eV": 1.0}, "standard_errors": {"electron_barrier_eV": 0.06, "hole_barrier_eV": 0.06, "interface_dipole_eV": 0.06}, "definitions": {"electron_barrier_eV": "The substrate's conduction edge less the Fermi level.", "hole_barrier_eV": "The Fermi level less the substrate's valence edge.", "work_of_separation_J_per_m2": "The energy to part the interface into two relaxed slabs, with the film still strained.", "shortest_distance_across_A": "The shortest distance between an atom of the substrate and one of the film.", "interface_dipole_eV": "How far joining raises the film's levels against the substrate's, from where a common vacuum level puts them.", "standard_errors": "Rough allowances for tied endings, a field in a slab, charge in r²SCAN's bands or a semimetal's gap on the k-mesh. They aren't statistical, and leave out the method's own error."}, "search": ["the learned potential PET-MAD, with D3's dispersion, relaxed 32 placings of 2 pairs of endings, and has a work of separation of 2.65 J/m² for this one", "Cr₂O₃ ends, before relaxing and in one cell of its face, in Cr, O₃ at 0.9 Å, Cr at 1.9 Å, Cr at 2.3 Å", "LaGa₂ ends, before relaxing and in one cell of its face, in La, Ga₂ at 2.2 Å", "the potential has no spin, and was given Ga in place of Cr"], "other_endings": ["1 more pair of endings gave no result in DFT"], "bonding": "shortest distance across 2.40 Å (La–O, the film's atom first); contacts within 1.17 times their covalent radii and 0.7 Å of both atoms' shortest: La–O 17.3 per nm² at 2.40–3.08 Å, La–Cr 9.5 per nm² at 3.00–3.24 Å", "magnetism": ["bulk Cr₂O₃ is antiferromagnetic, with 2.8 µB on Cr, which came lowest from 10 collinear starts in VASP's r²SCAN before it was relaxed, by 23 meV for each magnetic atom; longer and non-collinear orders weren't tried, and the real crystal's may differ", "in our DFT code's spheres, which differ from VASP's, its magnetic atoms nearest the interface have 2.6 µB on Cr, against 2.1 µB on Cr at the bare face; inside the slab they have 2.3 to 2.4 µB on Cr", "Cr₂O₃'s cells are counted as magnetic ones, and its slab's moments needn't cancel", "with spins started as in the bulk, the joined cell has −0.9 µB, and its parts 0.0"], "moments_of_the_structures_atoms_bohr_magnetons": [2.09, -0.05, -0.05, -0.05, -2.22, 2.37, 0.0, 0.0, 0.0, -2.3, 2.3, 0.0, 0.0, 0.0, -2.33, 2.36, -0.0, -0.0, -0.0, -2.34, 2.35, -0.0, -0.0, -0.0, -2.34, 2.35, 0.0, -0.0, 0.0, -2.38, 2.31, 0.01, -0.01, -0.01, -2.36, 2.21, 0.0, 0.03, 0.01, -2.57, 2.09, -0.05, -0.05, -0.05, -2.22, 2.37, 0.0, 0.0, 0.0, -2.3, 2.3, 0.0, 0.0, 0.0, -2.33, 2.36, -0.0, -0.0, -0.0, -2.34, 2.35, -0.0, -0.0, -0.0, -2.34, 2.35, -0.0, 0.0, 0.0, -2.32, 2.31, -0.0, 0.01, 0.01, -2.36, 2.13, 0.02, 0.0, 0.03, -2.6, 2.09, -0.05, -0.05, -0.05, -2.22, 2.36, 0.0, 0.0, 0.0, -2.3, 2.3, 0.0, 0.0, 0.0, -2.33, 2.36, -0.0, -0.0, -0.0, -2.34, 2.34, -0.0, -0.0, -0.0, -2.34, 2.35, 0.0, 0.0, -0.0, -2.34, 2.31, -0.01, -0.0, -0.0, -2.36, 2.28, 0.03, 0.02, 0.0, -2.58, 0.0, 0.0, 0.0, -0.0, -0.0, 0.02, -0.01, -0.01, 0.01, -0.0, 0.0, 0.0, -0.0, 0.0, 0.02, 0.01, -0.02, 0.01, 0.0, 0.0, 0.0, -0.0, 0.0, 0.0, -0.01, -0.02, 0.07, 0.0, -0.0, 0.0, 0.0, -0.0, 0.02, -0.01, 0.01, 0.02], "structure": {"cell_A": [[0.0, 8.562, 0.0], [-7.415, -4.281, 0.0], [0.0, 0.0, 43.2]], "symbols": "Cr O O O Cr Cr O O O Cr Cr O O O Cr Cr O O O Cr Cr O O O Cr Cr O O O Cr Cr O O O Cr Cr O O O Cr Cr O O O Cr Cr O O O Cr Cr O O O Cr Cr O O O Cr Cr O O O Cr Cr O O O Cr Cr O O O Cr Cr O O O Cr Cr O O O Cr Cr O O O Cr Cr O O O Cr Cr O O O Cr Cr O O O Cr Cr O O O Cr Cr O O O Cr Cr O O O Cr Ga Ga La Ga Ga La Ga Ga La Ga Ga La Ga Ga La Ga Ga La Ga Ga La Ga Ga La Ga Ga La Ga Ga La Ga Ga La Ga Ga La", "substrate_atoms": 120, "positions_from_the_learned_potential_A": [[-4.94, 2.85, 7.12], [-3.18, 2.92, 7.28], [-0.83, 1.3, 7.28], [-5.88, 4.35, 7.28], [-2.47, 1.43, 8.19], [-2.47, 4.28, 8.54], [-1.71, 2.75, 9.54], [-1.7, 0.11, 9.54], [-4.0, 1.42, 9.54], [-4.94, 2.85, 10.39], [-2.47, 1.43, 10.97], [-5.7, 1.54, 11.81], [-5.7, 4.17, 11.81], [-3.42, 2.85, 11.81], [-2.47, 4.28, 12.76], [-4.94, 2.85, 13.13], [-4.18, 1.32, 14.08], [-1.71, 2.96, 14.08], [-3.99, 4.28, 14.08], [-2.47, 1.43, 15.03], [-2.47, 4.28, 15.4], [-3.23, 0.11, 16.35], [-3.23, 2.74, 16.35], [-0.95, 1.43, 16.35], [-4.94, 2.85, 17.3], [-2.47, 1.43, 17.67], [-4.18, 4.17, 18.62], [-4.18, 1.54, 18.62], [-6.46, 2.85, 18.62], [-2.47, 4.28, 19.39], [-4.95, 2.86, 20.04], [-3.23, 2.96, 20.91], [-0.78, 1.31, 20.9], [-5.89, 4.3, 20.91], [-2.49, 1.39, 21.78], [-2.47, 4.28, 22.15], [-1.87, 2.78, 23.25], [-1.68, 0.0, 23.14], [-3.98, 1.33, 23.13], [-4.76, 2.9, 23.84], [-0.0, 2.85, 7.12], [-5.66, -1.37, 7.28], [-3.3, 5.58, 7.28], [-0.94, 4.35, 7.28], [-4.94, -2.85, 8.19], [-4.94, 0.0, 8.54], [-4.18, -1.53, 9.54], [-4.17, 4.39, 9.54], [-6.47, -2.86, 9.54], [-0.0, 2.85, 10.39], [-4.94, -2.85, 10.97], [-0.76, 1.54, 11.81], [-0.76, 4.17, 11.81], [-5.89, -1.43, 11.81], [-4.94, -0.0, 12.76], [-0.0, 2.85, 13.13], [-6.65, -2.96, 14.08], [-4.18, -1.32, 14.08], [-6.46, -0.0, 14.08], [-4.94, 5.71, 15.03], [-4.94, -0.0, 15.4], [-5.7, 4.39, 16.35], [-5.7, -1.54, 16.35], [-3.42, 5.71, 16.35], [-0.0, 2.85, 17.3], [-4.94, 5.71, 17.67], [-6.65, -0.11, 18.62], [-6.65, -2.74, 18.62], [-1.52, 2.85, 18.62], [-4.94, 0.0, 19.4], [-0.01, 2.85, 20.04], [-5.71, -1.31, 20.86], [-3.23, 5.6, 20.9], [-0.95, 4.28, 20.91], [-4.96, -2.82, 21.78], [-4.94, -0.0, 22.18], [-4.27, -1.51, 23.13], [-4.07, 4.51, 23.24], [-6.58, -2.83, 23.15], [-0.13, 2.99, 23.84], [-2.47, -1.43, 7.12], [-0.71, 7.2, 7.28], [-5.77, 1.3, 7.28], [-3.41, 0.07, 7.28], [-0.0, 5.71, 8.19], [-0.0, 0.0, 8.54], [-6.66, 2.75, 9.54], [-6.65, 0.11, 9.54], [-1.53, 5.7, 9.54], [-2.47, -1.43, 10.39], [-0.0, 5.71, 10.97], [-3.23, 5.82, 11.81], [-3.23, -0.11, 11.81], [-0.95, 7.13, 11.81], [-0.0, 8.56, 12.76], [-2.47, 7.13, 13.13], [-1.71, 5.6, 14.08], [-6.65, 2.96, 14.08], [-1.52, -0.0, 14.08], [-0.0, 5.71, 15.03], [-0.0, 8.56, 15.4], [-0.76, 4.39, 16.35], [-0.76, 7.02, 16.35], [-5.89, 1.43, 16.35], [-2.47, 7.13, 17.3], [-0.0, 5.71, 17.67], [-1.71, -0.11, 18.62], [-1.71, 5.82, 18.62], [-3.99, -1.43, 18.62], [-0.0, 0.0, 19.41], [-2.46, 7.13, 20.04], [-0.74, 7.23, 20.9], [-5.69, 1.31, 20.87], [-3.43, -0.01, 20.86], [-7.38, 1.43, 21.78], [-7.41, 4.28, 22.23], [-6.57, 2.83, 23.15], [-6.59, 0.17, 23.13], [-1.47, 5.55, 23.25], [-2.52, 6.96, 23.84], [-4.93, 4.27, 36.08], [-3.7, 2.13, 36.08], [-6.17, 2.14, 34.18], [-4.94, 4.28, 32.01], [-3.7, 2.14, 32.01], [-6.17, 2.15, 29.8], [-4.96, 4.26, 27.78], [-3.72, 2.12, 27.89], [-6.91, 1.64, 25.2], [-4.93, -0.01, 36.08], [-3.7, 6.41, 36.08], [-6.17, -2.14, 34.18], [-4.94, 0.0, 32.01], [-3.7, 6.42, 32.01], [-6.17, -2.15, 29.8], [-4.93, -0.0, 27.23], [-3.7, -2.12, 27.88], [-5.38, -2.53, 25.2], [-1.23, 6.41, 36.08], [-7.41, -0.01, 36.08], [-2.46, 4.28, 34.18], [-1.23, 6.42, 32.01], [-7.41, 0.0, 32.01], [-2.46, 4.28, 29.84], [-1.24, 6.44, 27.77], [-7.38, -0.02, 27.88], [-2.47, 4.28, 25.57], [-1.23, 2.13, 36.08], [-7.41, 4.27, 36.08], [-2.46, 0.0, 34.18], [-1.23, 2.14, 32.01], [-7.41, 4.28, 32.01], [-2.45, -0.0, 29.79], [-1.2, 2.13, 27.77], [-7.41, 4.28, 27.21], [-2.52, 0.89, 25.2]], "relaxed_positions_A": [[-4.94, 2.85, 7.12], [-3.18, 2.92, 7.28], [-0.83, 1.3, 7.28], [-5.88, 4.35, 7.28], [-2.47, 1.43, 8.19], [-2.47, 4.28, 8.54], [-1.71, 2.75, 9.54], [-1.7, 0.11, 9.54], [-4.0, 1.42, 9.54], [-4.94, 2.85, 10.39], [-2.47, 1.43, 10.97], [-5.7, 1.54, 11.81], [-5.7, 4.17, 11.81], [-3.42, 2.85, 11.81], [-2.47, 4.28, 12.76], [-4.94, 2.85, 13.13], [-4.18, 1.32, 14.08], [-1.71, 2.96, 14.08], [-3.99, 4.28, 14.08], [-2.47, 1.43, 15.03], [-2.47, 4.28, 15.4], [-3.23, 0.11, 16.35], [-3.23, 2.74, 16.35], [-0.95, 1.43, 16.35], [-4.94, 2.85, 17.3], [-2.47, 1.43, 17.67], [-4.18, 4.17, 18.62], [-4.18, 1.54, 18.62], [-6.46, 2.85, 18.62], [-2.47, 4.28, 19.58], [-4.95, 2.88, 19.92], [-3.27, 2.93, 20.95], [-0.82, 1.31, 20.9], [-5.87, 4.34, 20.9], [-2.51, 1.27, 21.96], [-2.47, 4.28, 22.12], [-2.21, 2.74, 23.35], [-1.71, -0.18, 23.12], [-3.98, 1.12, 23.26], [-4.39, 2.93, 23.34], [-0.0, 2.85, 7.12], [-5.66, -1.37, 7.28], [-3.3, 5.58, 7.28], [-0.94, 4.35, 7.28], [-4.94, -2.85, 8.19], [-4.94, 0.0, 8.54], [-4.18, -1.53, 9.54], [-4.17, 4.39, 9.54], [-6.47, -2.86, 9.54], [-0.0, 2.85, 10.39], [-4.94, -2.85, 10.97], [-0.76, 1.54, 11.81], [-0.76, 4.17, 11.81], [-5.89, -1.43, 11.81], [-4.94, 0.0, 12.76], [0.0, 2.85, 13.13], [-6.65, -2.96, 14.08], [-4.18, -1.32, 14.08], [-6.46, 0.0, 14.08], [-4.94, 5.71, 15.03], [-4.94, 0.0, 15.4], [-5.7, 4.39, 16.35], [-5.7, -1.54, 16.35], [-3.42, 5.71, 16.35], [0.0, 2.85, 17.3], [-4.94, 5.71, 17.67], [-6.65, -0.11, 18.62], [-6.65, -2.74, 18.62], [-1.52, 2.85, 18.62], [-4.94, 0.0, 19.54], [-0.02, 2.84, 19.92], [-5.76, -1.31, 20.85], [-3.24, 5.65, 20.95], [-0.89, 4.26, 20.96], [-5.07, -2.74, 21.96], [-4.95, 0.0, 22.12], [-4.46, -1.38, 23.26], [-3.94, 4.83, 23.35], [-6.73, -2.7, 23.12], [-0.34, 3.29, 23.34], [-2.47, -1.43, 7.12], [-0.71, 7.2, 7.28], [-5.77, 1.3, 7.28], [-3.41, 0.07, 7.28], [-0.0, 5.71, 8.19], [-0.0, 0.0, 8.54], [-6.66, 2.75, 9.54], [-6.65, 0.11, 9.54], [-1.53, 5.7, 9.54], [-2.47, -1.43, 10.39], [-0.0, 5.71, 10.97], [-3.23, 5.82, 11.81], [-3.23, -0.11, 11.81], [-0.95, 7.13, 11.81], [0.0, 8.56, 12.76], [-2.47, 7.13, 13.13], [-1.71, 5.6, 14.08], [-6.65, 2.96, 14.08], [-1.52, 0.0, 14.08], [0.0, 5.71, 15.03], [0.0, 8.56, 15.4], [-0.76, 4.39, 16.35], [-0.76, 7.02, 16.35], [-5.89, 1.43, 16.35], [-2.47, 7.13, 17.3], [0.0, 5.71, 17.67], [-1.71, -0.11, 18.62], [-1.71, 5.82, 18.62], [-3.99, -1.43, 18.62], [0.0, -0.0, 19.58], [-2.44, 7.13, 19.92], [-0.72, 7.19, 20.9], [-5.68, 1.36, 20.85], [-3.4, -0.04, 20.85], [-7.26, 1.48, 21.97], [-7.41, 4.28, 22.18], [-6.4, 2.9, 23.12], [-6.38, 0.27, 23.28], [-1.27, 5.28, 23.35], [-2.67, 6.63, 23.34], [-4.95, 4.29, 36.11], [-3.72, 2.15, 36.11], [-6.18, 2.16, 34.21], [-4.95, 4.3, 32.05], [-3.72, 2.16, 32.05], [-6.18, 2.17, 29.82], [-4.96, 4.3, 27.59], [-3.73, 2.17, 27.75], [-6.43, 1.92, 25.3], [-4.95, 0.01, 36.11], [-3.72, 6.44, 36.11], [-6.18, -2.12, 34.21], [-4.95, 0.02, 32.05], [-3.72, 6.44, 32.05], [-6.19, -2.12, 29.82], [-4.94, 0.03, 27.42], [-3.69, -2.1, 27.71], [-5.79, -2.2, 25.28], [-1.24, 6.44, 36.11], [-7.42, 0.01, 36.11], [-2.47, 4.3, 34.21], [-1.24, 6.44, 32.05], [-7.42, 0.02, 32.05], [-2.47, 4.3, 29.82], [-1.24, 6.46, 27.63], [-7.41, -0.0, 27.68], [-2.51, 4.31, 25.52], [-1.24, 2.15, 36.11], [-7.42, 4.29, 36.11], [-2.47, 0.02, 34.21], [-1.24, 2.16, 32.05], [-7.42, 4.3, 32.05], [-2.48, 0.02, 29.82], [-1.23, 2.15, 27.59], [-7.42, 4.3, 27.39], [-2.58, 0.39, 25.28]], "largest_force_eV_per_A": 0.038}, "notes_on_the_results": {"warnings": ["The slab of Cr₂O₃ carries a field, by which its levels are put 0.40 eV lower at the interface than in its middle. The values are less sure for that."]}, "run_times": ["structure search with the learned potential PET-MAD and D3 (156 atoms): 303 s on 16 vCPUs (AMD EPYC).", "r²SCAN+rVV10 potentials and edges of a bulk crystal in our DFT code (10 atoms): 21 s on 16 vCPUs (AMD EPYC).", "HSE06 band edges of a bulk crystal in our DFT code (10 atoms): 43 s on 16 vCPUs (Intel Xeon).", "r²SCAN+rVV10 relaxation of a slab in our DFT code, 3 runs (120 to 156 atoms): 431 to 3,798 s each on 16 vCPUs (Intel Xeon).", "r²SCAN+rVV10 single point of a slab in our DFT code (156 atoms): 424 s on 60 vCPUs (Intel Xeon).", "r²SCAN+rVV10 single point of a slab in our DFT code (120 atoms): 453 s on 16 vCPUs (Intel Xeon).", "r²SCAN+rVV10 relaxation of a slab in our DFT code, 2 runs (36 atoms): 243 to 297 s each on 16 vCPUs (Intel Xeon).", "r²SCAN+rVV10 single point of a slab in our DFT code, 2 runs (36 atoms): 114 to 186 s each on 16 vCPUs (Intel Xeon).", "a step, with no result: 11,615 s on 16 vCPUs (Intel Xeon)."]}